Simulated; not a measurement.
{"material": "P2₁3 RhSi(100) on Fm-3m LaP(100)", "family": "metals on semiconductors and insulators", "design": {"substrate": "LaP", "film": "RhSi", "fit": 1}, "method": "One abrupt interface between two stoichiometric slabs in vacuum, at 0 K, with the film strained to the substrate. Indices are on the axes of each space group's standard setting. Each crystal was relaxed beforehand in r²SCAN+rVV10 in VASP. The learned potential PET-MAD ranked its faces and endings, and with D3 chose the arrangement, and but for magnetic metals and some other magnets set the film's thinning and inner displacements and each slab's far face, which DFT holds as they are. r²SCAN+rVV10 in our DFT code (PAW, 480 eV, dipole correction) relaxed up to 6 Å on each side of the interface, and the same atoms of each slab alone, for up to three pairs of endings. The values are those of the pair with the highest work of separation less the cost of its two cuts, which is the potential's less what the bare slabs gain in DFT. Band edges are those of the unstrained bulk crystals in HSE06, plus any spin–orbit shift from r²SCAN in VASP, lined up by the atoms' potentials in each slab's middle, and followed to the interface along any field there.", "check_against_measurements": {"summary": "The barriers were compared with published measurements on 249 pairs, whatever face was measured and with a pair's two barriers related by its measured gap, and were 0.45 eV off for electrons and 0.53 for holes (root mean square), with the largest misses on wide gaps. Their differences between two substrates under one metal beat predicting none, though for electrons only narrowly without the gaps of over 5 eV, but those between two metals on one substrate didn't: they were 0.44 eV off against 0.38, though 70% of those measured at 0.2 eV or more had the right sign. The works were compared with those of 62 pairs, mostly from liquid drops on ceramics or glass and then raised by 28% (the median by which the solid metals' calculated surface energies exceed their liquids' measured surface tensions), and were 0.76 J/m² too high on average, most of all on nitrides, SiC and diamond, and their differences were worse than predicting none (1.04 against 0.54 J/m²). The dipole is unchecked. Where two metals' barriers were calculated to differ by 0.65 eV or more, the measured difference was typically a third of that, so a ranking of metals is the calculation's, and may not hold in real contacts. The 25 electron barriers that were calculated at 0.6 eV or less, with 1.5 eV or more for holes, were 0.5 eV too low on average. About a fifth of the library was added after this comparison: most of its magnets, ordered alloys and semimetals, every crystal of over 24 atoms, and those with Pr, Nd or a noble gas. Eleven electron barriers with those metals, seven of them Cr's, were then 0.77 eV off, or 0.43 without Cr on BN, which was 2.2 eV too low. Three more were stopped unfinished.", "properties": {"electron barrier": {"bar": "missed, with an error in a change of substrate of 0.63 eV, against a bar of 0.40 and 1.31 for predicting no change", "least_change_taken_as_resolved": "0.65 eV"}, "hole barrier": {"bar": "missed, with an error in a change of substrate of 0.80 eV, against a bar of 0.40 and 1.71 for predicting no change", "least_change_taken_as_resolved": "0.8 eV"}}, "failed": {"a barrier's change between two metals on one substrate": "an error of 0.44 eV, against a bar of 0.40 and 0.38 for predicting no change", "work of separation": "an error in a change of 1.04 J/m², against a bar of 0.45 and 0.54 for predicting no change"}}, "known_limit": "Against measurements of liquid metals on crystals with a gap, this method's works of separation did worse than predicting no change. They are those of ideal, clean faces, and can be many times the measured ones, above all on diamond, SiC and nitrides. Our DFT code often warns that a k-mesh, which is shifted off Γ, lacks the crystal's symmetry. For 107 bulk crystals with that warning, the HSE06 gaps were within 0.1 eV of VASP's. Its effect on the slabs is untested.", "warnings": ["Nothing tests how far the two crystals would react in time, or whether this interface could be grown. Other faces, endings or oxygen contents can give very different values."], "caution": "Some of these results are doubtful; see the notes after them.", "substrate": {"formula": "LaP", "space_group": "Fm-3m", "lattice_lengths_A": [6.05, 6.05, 6.05], "face": "(100)", "cells_in_the_ending": 1, "outer_planes_before_relaxing": "LaP, LaP at 3.0 Å", "on_the_relaxed_bare_face": "each element's outermost atom lies at a depth of 0.0 Å for P and 0.0 Å for La", "hse06_gap_eV": 0.07, "r2scan_rvv10_gap_without_spin_orbit_coupling_eV": 0.05, "spin_orbit_coupling_included": true, "bare_ionisation_energy_eV": 3.97, "bare_electron_affinity_eV": 3.9}, "film": {"formula": "RhSi", "space_group": "P2_13", "lattice_lengths_A": [4.678, 4.678, 4.678], "face": "(100)", "cells_in_the_ending": 1, "outer_planes_before_relaxing": "RhSi, RhSi at 0.9 Å, RhSi at 2.3 Å", "on_the_relaxed_bare_face": "each element's outermost atom lies at a depth of 0.0 Å for Rh and 0.0 Å for Si", "note": "The lattice lengths are the unstrained crystal's, and the bare levels the strained film's.", "bare_work_function_eV": 4.61}, "fit": "4 cells of RhSi(100) on 5 of LaP(100), with [001] along [01-3], in 91.5 Å² and 160 atoms; the film is strained by +2.2% and +2.2% in the plane and −1.6% along its normal", "values": {"electron_barrier_eV": -0.3, "hole_barrier_eV": 0.37, "work_of_separation_J_per_m2": 1.53, "shortest_distance_across_A": 2.4, "interface_dipole_eV": 1.01}, "standard_errors": {"electron_barrier_eV": 0.3, "hole_barrier_eV": 0.3, "interface_dipole_eV": 0.3}, "definitions": {"electron_barrier_eV": "The substrate's conduction edge less the Fermi level.", "hole_barrier_eV": "The Fermi level less the substrate's valence edge.", "work_of_separation_J_per_m2": "The energy to part the interface into two relaxed slabs, with the film still strained.", "shortest_distance_across_A": "The shortest distance between an atom of the substrate and one of the film.", "interface_dipole_eV": "How far joining raises the film's levels against the substrate's, from where a common vacuum level puts them.", "standard_errors": "Rough allowances for tied endings, a field in a slab, charge in r²SCAN's bands or a semimetal's gap on the k-mesh. They aren't statistical, and leave out the method's own error."}, "search": ["the learned potential PET-MAD, with D3's dispersion, relaxed 32 placings, and has a work of separation of 1.74 J/m² for this one", "LaP ends, before relaxing and in one cell of its face, in LaP, LaP at 3.0 Å", "RhSi ends, before relaxing and in one cell of its face, in RhSi, RhSi at 0.9 Å, RhSi at 2.3 Å", "RhSi is chiral, and the search may have laid it in either hand"], "other_endings": [], "bonding": "shortest distance across 2.40 Å (Si–P, the film's atom first); contacts within 1.17 times their covalent radii and 0.7 Å of both atoms' shortest: Si–P 2.2 per nm² at 2.40–2.48 Å, Rh–P 4.4 per nm² at 2.52–2.67 Å, Si–La 6.6 per nm² at 2.95–3.61 Å, Rh–La 7.7 per nm² at 2.95–3.54 Å", "structure": {"cell_A": [[4.278, 8.556, 0.0], [-8.556, 4.278, 0.0], [0.0, 0.0, 48.0]], "symbols": "La P La P La P La P La P La P La P La P La P La P La P La P La P La P La P La P La P La P La P La P La P La P La P La P La P La P La P La P La P La P La P La P La P La P La P La P La P La P La P La P Rh Si Si Rh Rh Si Si Rh Rh Si Si Rh Rh Si Si Rh Rh Si Si Rh Rh Si Si Rh Rh Si Si Rh Rh Si Si Rh Rh Si Si Rh Rh Si Si Rh Rh Si Si Rh Rh Si Si Rh Rh Si Si Rh Rh Si Si Rh Rh Si Si Rh Rh Si Si Rh Rh Si Si Rh Rh Si Si Rh Rh Si Si Rh Rh Si Si Rh", "substrate_atoms": 80, "positions_from_the_learned_potential_A": [[-2.14, 6.43, 7.49], [-4.28, 4.29, 7.44], [-4.28, 4.29, 10.43], [-2.14, 6.42, 10.4], [-2.14, 6.42, 13.41], [-4.28, 4.28, 13.41], [-4.28, 4.28, 16.44], [-2.14, 6.42, 16.44], [-2.14, 6.42, 19.46], [-4.28, 4.28, 19.46], [-4.28, 4.28, 22.49], [-2.14, 6.42, 22.49], [-2.18, 6.39, 25.46], [-4.3, 4.24, 25.5], [-4.35, 4.19, 28.47], [-2.27, 6.27, 28.4], [-2.14, 10.71, 7.49], [-4.28, 8.56, 7.44], [-4.28, 8.56, 10.43], [-2.14, 10.7, 10.4], [-2.14, 10.69, 13.41], [-4.28, 8.56, 13.41], [-4.28, 8.56, 16.44], [-2.14, 10.69, 16.44], [-2.14, 10.69, 19.46], [-4.28, 8.56, 19.46], [-4.28, 8.56, 22.49], [-2.14, 10.69, 22.49], [-2.13, 10.68, 25.45], [-4.26, 8.56, 25.49], [-4.25, 8.61, 28.51], [-2.02, 10.6, 28.56], [-6.41, 6.43, 7.49], [-0.0, 0.01, 7.44], [0.0, 0.01, 10.43], [-6.42, 6.42, 10.4], [-6.42, 6.42, 13.41], [0.0, 0.0, 13.41], [0.0, 0.0, 16.44], [-6.42, 6.42, 16.44], [-6.42, 6.42, 19.46], [0.0, 0.0, 19.46], [0.0, 0.0, 22.49], [-6.42, 6.42, 22.49], [-6.4, 6.44, 25.47], [-8.54, 4.3, 25.45], [-8.45, 4.42, 28.38], [-6.44, 6.55, 28.47], [2.14, 6.43, 7.49], [-0.0, 4.29, 7.44], [0.0, 4.29, 10.43], [2.13, 6.42, 10.4], [2.14, 6.42, 13.41], [0.0, 4.28, 13.41], [0.0, 4.28, 16.44], [2.14, 6.42, 16.44], [2.14, 6.42, 19.46], [0.0, 4.28, 19.46], [0.0, 4.28, 22.49], [2.14, 6.42, 22.49], [2.19, 6.42, 25.47], [-0.02, 4.26, 25.42], [-0.05, 4.28, 28.3], [2.33, 6.5, 28.43], [-2.14, 2.15, 7.49], [-0.0, 8.56, 7.44], [0.0, 8.56, 10.43], [-2.14, 2.14, 10.4], [-2.14, 2.14, 13.41], [0.0, 8.56, 13.41], [0.0, 8.56, 16.44], [-2.14, 2.14, 16.44], [-2.14, 2.14, 19.46], [0.0, 8.56, 19.46], [0.0, 8.56, 22.49], [-2.14, 2.14, 22.49], [-2.15, 2.12, 25.45], [-0.01, 8.55, 25.45], [0.02, 8.28, 28.35], [-2.13, 2.07, 28.76], [-1.6, 2.74, 40.54], [0.1, 1.01, 40.56], [1.65, 9.16, 39.93], [1.27, 3.09, 39.81], [-3.34, 2.67, 38.35], [-0.75, 2.38, 38.4], [-2.22, 4.84, 37.57], [2.44, 8.85, 37.53], [-1.55, 2.85, 36.15], [0.16, 0.96, 36.11], [1.65, 9.22, 35.27], [1.19, 3.04, 35.26], [-3.29, 2.66, 33.86], [-0.79, 2.47, 33.77], [-2.26, 4.83, 32.98], [2.55, 8.95, 32.91], [-1.64, 3.0, 31.44], [0.24, 0.92, 31.52], [1.63, 9.35, 30.71], [1.35, 2.97, 30.71], [0.54, 7.02, 40.54], [2.24, 5.29, 40.56], [-0.49, 4.88, 39.93], [3.41, 7.37, 39.81], [-1.2, 6.95, 38.35], [1.39, 6.66, 38.4], [-0.08, 9.11, 37.57], [0.31, 4.57, 37.53], [0.59, 7.13, 36.15], [2.3, 5.24, 36.11], [-0.5, 4.92, 35.29], [3.33, 7.35, 35.23], [-1.19, 6.86, 33.92], [1.37, 6.65, 33.86], [-0.1, 9.2, 32.99], [0.36, 4.56, 32.96], [0.54, 7.28, 31.72], [2.31, 5.14, 31.44], [-0.61, 5.29, 30.97], [3.22, 7.27, 30.71], [-5.88, 4.88, 40.54], [-4.18, 3.15, 40.56], [-2.63, 11.3, 39.93], [-3.01, 5.23, 39.81], [-7.62, 4.81, 38.35], [-5.03, 4.52, 38.4], [-6.5, 6.97, 37.57], [-1.83, 10.99, 37.53], [-5.83, 4.99, 36.15], [-4.12, 3.1, 36.11], [-2.67, 11.36, 35.3], [-3.07, 5.16, 35.27], [-7.58, 4.79, 33.89], [-5.06, 4.52, 33.85], [-6.51, 6.91, 33.03], [-1.85, 11.01, 33.05], [-5.83, 4.87, 31.58], [-4.08, 3.16, 31.55], [-2.78, 11.31, 30.71], [-2.99, 5.58, 30.71], [-3.74, 9.16, 40.54], [-2.04, 7.43, 40.56], [-4.77, 7.02, 39.93], [-0.87, 9.51, 39.81], [-5.48, 9.09, 38.35], [-2.89, 8.8, 38.4], [-4.36, 11.25, 37.57], [-3.97, 6.71, 37.53], [-3.69, 9.27, 36.15], [-1.98, 7.38, 36.11], [-4.81, 7.07, 35.32], [-0.9, 9.47, 35.25], [-5.48, 9.02, 33.92], [-2.9, 8.79, 33.89], [-4.4, 11.27, 32.98], [-3.96, 6.69, 33.08], [-3.75, 9.26, 31.7], [-1.91, 7.57, 31.54], [-4.87, 7.06, 30.96], [-0.94, 9.66, 30.76]], "relaxed_positions_A": [[-2.14, 6.43, 7.49], [-4.28, 4.29, 7.44], [-4.28, 4.29, 10.43], [-2.14, 6.42, 10.4], [-2.14, 6.42, 13.41], [-4.28, 4.28, 13.41], [-4.28, 4.28, 16.44], [-2.14, 6.42, 16.44], [-2.14, 6.42, 19.46], [-4.28, 4.28, 19.46], [-4.28, 4.28, 22.49], [-2.14, 6.42, 22.49], [-2.2, 6.4, 25.49], [-4.31, 4.25, 25.51], [-4.41, 4.24, 28.51], [-2.32, 6.31, 28.44], [-2.14, 10.71, 7.49], [-4.28, 8.56, 7.44], [-4.28, 8.56, 10.43], [-2.14, 10.7, 10.4], [-2.14, 10.69, 13.41], [-4.28, 8.56, 13.41], [-4.28, 8.56, 16.44], [-2.14, 10.69, 16.44], [-2.14, 10.69, 19.46], [-4.28, 8.56, 19.46], [-4.28, 8.56, 22.49], [-2.14, 10.69, 22.49], [-2.16, 10.69, 25.49], [-4.27, 8.58, 25.51], [-4.3, 8.64, 28.57], [-2.06, 10.65, 28.61], [-6.41, 6.43, 7.49], [-0.0, 0.01, 7.44], [0.0, 0.01, 10.43], [-6.42, 6.42, 10.4], [-6.42, 6.42, 13.41], [0.0, 0.0, 13.41], [0.0, 0.0, 16.44], [-6.42, 6.42, 16.44], [-6.42, 6.42, 19.46], [0.0, 0.0, 19.46], [0.0, 0.0, 22.49], [-6.42, 6.42, 22.49], [-6.41, 6.44, 25.49], [-8.54, 4.29, 25.46], [-8.5, 4.45, 28.41], [-6.51, 6.63, 28.42], [2.14, 6.43, 7.49], [-0.0, 4.29, 7.44], [0.0, 4.29, 10.43], [2.13, 6.42, 10.4], [2.14, 6.42, 13.41], [0.0, 4.28, 13.41], [0.0, 4.28, 16.44], [2.14, 6.42, 16.44], [2.14, 6.42, 19.46], [0.0, 4.28, 19.46], [0.0, 4.28, 22.49], [2.14, 6.42, 22.49], [2.16, 6.41, 25.51], [-0.03, 4.27, 25.44], [-0.17, 4.26, 28.34], [2.32, 6.54, 28.48], [-2.14, 2.15, 7.49], [-0.0, 8.56, 7.44], [0.0, 8.56, 10.43], [-2.14, 2.14, 10.4], [-2.14, 2.14, 13.41], [0.0, 8.56, 13.41], [0.0, 8.56, 16.44], [-2.14, 2.14, 16.44], [-2.14, 2.14, 19.46], [0.0, 8.56, 19.46], [0.0, 8.56, 22.49], [-2.14, 2.14, 22.49], [-2.18, 2.11, 25.48], [-0.03, 8.54, 25.47], [-0.0, 8.33, 28.41], [-2.23, 2.01, 28.57], [-1.56, 2.74, 40.65], [0.14, 1.0, 40.67], [1.68, 9.15, 40.04], [1.31, 3.08, 39.92], [-3.3, 2.66, 38.46], [-0.71, 2.38, 38.51], [-2.18, 4.83, 37.68], [2.48, 8.84, 37.64], [-1.51, 2.84, 36.26], [0.2, 0.96, 36.22], [1.68, 9.21, 35.38], [1.25, 3.04, 35.39], [-3.28, 2.65, 33.97], [-0.74, 2.42, 33.9], [-2.22, 4.84, 33.11], [2.53, 8.9, 33.02], [-1.54, 2.98, 31.67], [0.25, 0.93, 31.57], [1.68, 9.45, 30.76], [1.41, 3.01, 30.78], [0.58, 7.01, 40.65], [2.28, 5.28, 40.67], [-0.45, 4.87, 40.04], [3.45, 7.36, 39.92], [-1.16, 6.94, 38.46], [1.43, 6.65, 38.51], [-0.04, 9.11, 37.68], [0.34, 4.56, 37.64], [0.63, 7.12, 36.26], [2.34, 5.23, 36.22], [-0.47, 4.93, 35.4], [3.38, 7.35, 35.36], [-1.15, 6.92, 33.99], [1.41, 6.7, 33.92], [-0.09, 9.18, 33.09], [0.44, 4.55, 33.13], [0.55, 7.28, 31.73], [2.34, 5.17, 31.52], [-0.51, 5.2, 31.11], [3.26, 7.29, 30.8], [-5.84, 4.87, 40.65], [-4.14, 3.14, 40.67], [-2.59, 11.29, 40.04], [-2.97, 5.22, 39.92], [-7.58, 4.8, 38.46], [-4.99, 4.52, 38.51], [-6.46, 6.97, 37.68], [-1.79, 10.98, 37.64], [-5.79, 4.98, 36.26], [-4.08, 3.09, 36.22], [-2.63, 11.35, 35.4], [-3.01, 5.17, 35.39], [-7.57, 4.79, 33.96], [-5.02, 4.51, 33.96], [-6.49, 6.93, 33.13], [-1.83, 11.02, 33.12], [-5.79, 4.89, 31.71], [-3.99, 3.18, 31.64], [-2.8, 11.34, 30.8], [-2.93, 5.56, 30.76], [-3.7, 9.15, 40.65], [-2.0, 7.42, 40.67], [-4.73, 7.01, 40.04], [-0.83, 9.5, 39.92], [-5.44, 9.08, 38.46], [-2.85, 8.79, 38.51], [-4.32, 11.24, 37.68], [-3.93, 6.7, 37.64], [-3.65, 9.26, 36.26], [-1.94, 7.37, 36.22], [-4.77, 7.07, 35.42], [-0.88, 9.48, 35.36], [-5.42, 9.04, 34.01], [-2.87, 8.81, 33.98], [-4.38, 11.26, 33.08], [-3.9, 6.67, 33.18], [-3.7, 9.26, 31.77], [-1.88, 7.57, 31.6], [-4.82, 7.05, 31.08], [-0.94, 9.7, 30.85]], "largest_force_eV_per_A": 0.053}, "notes_on_the_results": {"warnings": ["r²SCAN all but closes LaP's gap, so its edges are less sure.", "The Fermi level has reached r²SCAN's own conduction band, whose carriers hold it back, so the barriers are less sure. The edges are read just behind the relaxed atoms.", "A negative barrier's size isn't reliable, since the edges were corrected after the charge had settled, and the k-mesh misses the band's extremum. It means that there is little or no barrier, and that the other is about the gap."]}, "run_times": ["structure search with the learned potential PET-MAD and D3 (160 atoms): 247 s on 16 vCPUs (AMD EPYC).", "r²SCAN+rVV10 potentials and edges of a bulk crystal in our DFT code (2 atoms): 5 s on 16 vCPUs (AMD EPYC).", "HSE06 band edges of a bulk crystal in our DFT code (2 atoms): 6 s on 16 vCPUs (AMD EPYC).", "r²SCAN+rVV10 relaxation of a slab in our DFT code, 3 runs (80 to 160 atoms): 55 to 526 s each on 16 vCPUs (AMD EPYC).", "r²SCAN+rVV10 single point of a slab in our DFT code (160 atoms): 311 s on 60 vCPUs (Intel Xeon).", "r²SCAN+rVV10 single point of a slab in our DFT code, 2 runs (80 atoms): 69 to 81 s each on 16 vCPUs (AMD EPYC)."]}